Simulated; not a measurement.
{"property": "how strain changes a point defect's energies", "host": "wurtzite BeO", "formula": "BeO", "defect": "F on a site of O paired with a vacancy of O", "symbol": "F_O–v_O", "method": "Plane-wave PAW DFT, in a supercell of 300 sites with one k-point at Γ, Gaussian smearing of 0.01 eV and no symmetry, at 0 K and without vibrations, dispersion or spin–orbit coupling. Each charge starts from its own lowest site, structure and spin, which a search of many sites, rebonded shapes and random moves had found in r²SCAN and HSE06, without strain and with an older build. HSE06 relaxed the atoms to 0.005 eV/Å without strain, and to 0.01 at each strain of the series. DD-r²SCAN and r²SCAN each moved the atoms again, without strain. Each method has its own lattice and elastic constants, and its cutoff's middle is 510 eV in HSE06, 570 eV in DD-r²SCAN and 570 eV in r²SCAN. DD-r²SCAN is a dielectric-dependent global hybrid on r²SCAN, whose 33.8% of exact exchange is the inverse of r²SCAN's optical permittivity. G₀W₀ gives only the slope of the host's gap, on r²SCAN's orbitals and lattice and among 6×6×4 k-points. Each relaxed cell was searched for lower electronic states, with an open shell's net spin held. A strained one starts from the unstrained structure and magnetic order, so another form may come lower under strain. Dipoles come from the stress less the perfect supercell's, averaged over the defect's own symmetry. Charged formation energies have Kumagai and Oba's correction, with r²SCAN's static permittivity and its slope in the strain. Their dipoles take the band edge's own slope, in place of the program's estimated offset.", "known_error": "Against measurements, and as a share of their mean size, HSE06 missed the volumes of 12 dopants in Si, Ge, GaAs and diamond by 20% on average, the pressure shifts of 16 levels in Si, Ge, GaAs and InP by 19%, and the traceless dipoles of 6 defects in Si and diamond by 26%, with every clear sign right. Most of those levels' shifts are largely the band's own. No other host was checked, and so no oxide or nitride.", "definitions": "Strain and stress are positive in tension. The conventional cell's a lies along x and its b in the plane of x and y, and tensors are listed as xx, yy, zz, yz, xz and xy. The elastic dipole is minus the formation energy's slope in the strain, with the atoms' chemical potentials fixed. The relaxation volume is that energy's slope in the pressure, where 1 Å³ is 6.24 meV/GPa. It's the crystal's change of volume at a fixed number of sites. An atom's listed neighbours are only its nearest, and may leave out bonds that are over about a tenth longer. So these volumes and the series leave out the new site that a vacancy's atom may take elsewhere, which its formation volume and enthalpy would include. A charged defect's values depend on where its electrons go, and have the Fermi level tied to the valence band's top unless they name the conduction band. Where a strain splits either edge, dipoles and slopes take its mean, while the series takes the highest valence state and the lowest conduction one. Under biaxial strain the crystal is a film on the named plane with a free face, and under uniaxial stress a bar along the named direction with free sides, both by linear elasticity. Slopes are for the printed orientation under each equivalent plane or direction. The series takes at each sign the one that lowers the energy most, as if the defect could turn. Each charge is oriented and turned by itself, so the difference of two charges' printed slopes needn't be a level's. The values hold only for the printed form and its copies under the host's symmetry. Any form on an unlike site or along an unlike bond (basal instead of along c, or the reverse) wasn't strained, though it can lie close in energy and have slopes of the other sign.", "notes": ["By the search it can also take the charge -2 and +3, at which it wasn't strained."], "host_crystal": {"space_group": "P6_3mc", "a_b_c_Å": {"HSE06": [2.684, 2.684, 4.357], "DD-r²SCAN": [2.669, 2.669, 4.333], "r²SCAN": [2.691, 2.691, 4.371]}, "volume_per_atom_Å3": {"HSE06": 6.8, "DD-r²SCAN": 6.68, "r²SCAN": 6.85}, "bulk_modulus_GPa": {"HSE06": 228, "DD-r²SCAN": 240, "r²SCAN": 225}, "elastic_constants_in_HSE06_GPa": {"C11": 464, "C12": 128, "C13": 91, "C33": 503, "C44": 150, "C66": 168}, "band_gap_eV": {"HSE06": 9.65, "DD-r²SCAN": 12.01, "r²SCAN": 8.56}, "gap_under_pressure_meV_per_GPa": {"HSE06": 50.0, "DD-r²SCAN": 50.8, "r²SCAN": 49.3, "G₀W₀": 54.0}, "dipole_to_add_per_unit_charge_for_the_conduction_band_in_HSE06_eV": [12.8, 12.8, 8.6, 0.0, 0.0, 0.0]}, "states": [{"charge": 1, "net_spin_μB": 0, "structure_in_HSE06": {"point_group_within_0.1_Å": "m", "in_words": "One F has 3 Be at 1.75 to 1.76 Å and 1 Be at 2.09 Å, and lies on a site of O, which in the perfect crystal has 4 neighbours at a mean 1.64 Å. A site of O, which in the perfect crystal has 4 neighbours at a mean 1.64 Å, is empty, with 1 Be at 1.45 Å and 3 Be at 1.62 to 1.68 Å from its middle. The host's other largest moves are Be by 0.38 Å.", "nearest_atoms_Å": ["F -0.67 -0.39 1.12", "Be -0.58 -0.33 -0.96", "Be 2.00 -0.39 -0.61", "Be 0.66 1.92 -0.61", "Be 0.69 0.40 -2.80", "Be 0.78 0.45 1.63", "Be -0.67 -2.07 1.64", "Be -2.13 0.46 1.64"]}, "Bader_charges_and_volumes_in_HSE06": "F -0.95 e and 11.0 Å³; the perfect host's Be +1.75 e and 1.4 Å³; the perfect host's O -1.75 e and 12.2 Å³", "elastic_dipole_eV": {"HSE06": [-2.6, -2.0, 5.4, -0.2, -0.3, -0.5], "DD-r²SCAN": [-2.7, -2.1, 5.5, -0.2, -0.3, -0.5], "r²SCAN": [-2.7, -2.1, 5.7, -0.2, -0.3, -0.5]}, "relaxation_volume_Å3": {"HSE06": 0.2, "DD-r²SCAN": 0.1, "r²SCAN": 0.2}, "relaxation_volume_with_the_Fermi_level_at_the_conduction_band_Å3": {"HSE06": 8.2, "DD-r²SCAN": 8.3, "r²SCAN": 8.1}, "slopes_of_the_formation_energy": {"meV_per_%_of_biaxial_strain": {"(0 0 1)": {"HSE06": 66, "DD-r²SCAN": 68, "r²SCAN": 68}}, "meV_per_%_of_strain_under_uniaxial_stress": {"[1 0 0], [1 1 0]": {"HSE06": 28, "DD-r²SCAN": 29, "r²SCAN": 29}, "[0 1 0]": {"HSE06": 18, "DD-r²SCAN": 18, "r²SCAN": 18}}}}, {"charge": 0, "net_spin_μB": 1, "structure_in_HSE06": {"point_group_within_0.04_Å": "1", "in_words": "One F has 3 Be at 1.65 to 1.72 Å, and lies 0.28 Å from a site of O, which in the perfect crystal has 4 neighbours at a mean 1.64 Å. A site of O, which in the perfect crystal has 4 neighbours at a mean 1.64 Å, is empty, with 1 Be at 1.24 Å, 2 Be at 1.54 to 1.55 Å and 1 Be at 1.71 Å from its middle. The host's other largest moves are Be by 0.54 Å. The largest moments, in μB, are 0.26 on Be and 0.15 on Be.", "nearest_atoms_Å": ["F -1.47 -0.05 -0.04", "Be 0.67 0.82 0.58", "Be 1.40 -1.42 0.52", "Be 1.40 0.02 -1.51", "Be -2.69 0.86 0.59", "Be -1.23 -1.62 0.59", "Be 2.81 0.90 0.63", "Be -1.24 0.04 -1.74"]}, "elastic_dipole_eV": {"HSE06": [5.0, 1.9, 0.5, 1.1, 4.1, 5.0], "DD-r²SCAN": [5.2, 2.1, 0.5, 1.1, 4.4, 5.3], "r²SCAN": [4.9, 1.8, 0.5, 1.0, 4.1, 5.0]}, "relaxation_volume_Å3": {"HSE06": 1.7, "DD-r²SCAN": 1.7, "r²SCAN": 1.7}, "slopes_of_the_formation_energy": {"meV_per_%_of_biaxial_strain": {"(0 0 1)": {"HSE06": -66, "DD-r²SCAN": -71, "r²SCAN": -66}}, "meV_per_%_of_strain_under_uniaxial_stress": {"[1 0 0]": {"HSE06": -44, "DD-r²SCAN": -46, "r²SCAN": -44}, "[1 1 0]": {"HSE06": -69, "DD-r²SCAN": -74, "r²SCAN": -69}, "[0 1 0]": {"HSE06": 39, "DD-r²SCAN": 40, "r²SCAN": 39}}}}, {"charge": -1, "net_spin_μB": 0, "structure_in_HSE06": {"point_group_within_0.1_Å": "m", "in_words": "One F has 3 Be at 1.61 to 1.76 Å, and lies 0.37 Å from a site of O, which in the perfect crystal has 4 neighbours at a mean 1.64 Å. A site of O, which in the perfect crystal has 4 neighbours at a mean 1.64 Å, is empty, with 1 Be at 1.08 Å, 2 Be at 1.50 Å and 1 Be at 1.71 Å from its middle. The host's other largest moves are Be by 0.63 Å and Be by 0.62 Å.", "nearest_atoms_Å": ["F -0.74 -0.42 1.26", "Be -0.19 -0.11 -1.12", "Be 0.72 1.85 -0.78", "Be 1.96 -0.30 -0.79", "Be -0.61 -2.01 1.54", "Be -2.05 0.47 1.54", "Be 0.71 0.41 -2.97", "Be 0.74 0.43 0.82"]}, "elastic_dipole_eV": {"HSE06": [0.9, 0.8, 17.2, -0.5, -0.9, 0.1], "DD-r²SCAN": [1.0, 0.9, 18.0, -0.5, -0.9, 0.1], "r²SCAN": [0.9, 0.9, 16.7, -0.5, -0.9, 0.0]}, "relaxation_volume_Å3": {"HSE06": 4.4, "DD-r²SCAN": 4.4, "r²SCAN": 4.4}, "relaxation_volume_with_the_Fermi_level_at_the_conduction_band_Å3": {"HSE06": -3.6, "DD-r²SCAN": -3.7, "r²SCAN": -3.5}, "slopes_of_the_formation_energy": {"meV_per_%_of_biaxial_strain": {"(0 0 1)": {"HSE06": 45, "DD-r²SCAN": 44, "r²SCAN": 39}}, "meV_per_%_of_strain_under_uniaxial_stress": {"[1 0 0], [1 1 0]": {"HSE06": 16, "DD-r²SCAN": 16, "r²SCAN": 15}, "[0 1 0]": {"HSE06": 18, "DD-r²SCAN": 17, "r²SCAN": 15}}}}], "levels": [{"transition": "(+1/0)", "notes": ["These charges' lowest forms are different centres, on unlike sites, along unlike axes or with their parts exchanged. So this level and its shifts hold only if the defect can move from one to the other."], "above_the_valence_band_eV": {"HSE06": 7.12, "DD-r²SCAN": 8.42, "r²SCAN": 6.28}, "growth_of_its_distance_from_the_valence_band_meV_per_GPa": {"HSE06": 10, "DD-r²SCAN": 10, "r²SCAN": 10}, "growth_of_its_distance_from_the_conduction_band_meV_per_GPa": {"HSE06": 40, "DD-r²SCAN": 41, "r²SCAN": 40}}, {"transition": "(0/-1)", "notes": ["These charges' lowest forms are different centres, on unlike sites, along unlike axes or with their parts exchanged. So this level and its shifts hold only if the defect can move from one to the other."], "above_the_valence_band_eV": {"HSE06": 7.38, "DD-r²SCAN": 8.84, "r²SCAN": 6.65}, "growth_of_its_distance_from_the_valence_band_meV_per_GPa": {"HSE06": 17, "DD-r²SCAN": 17, "r²SCAN": 17}, "growth_of_its_distance_from_the_conduction_band_meV_per_GPa": {"HSE06": 33, "DD-r²SCAN": 34, "r²SCAN": 33}}], "agreement_of_the_methods": "Each of the defect's volumes and slopes has 3 methods. Of the 18 that aren't close to zero, they agree on every sign, and their range is a median 4% of the largest size. They agree on the order of the charges' volumes.", "series_in_HSE06": {"hydrostatic_pressure": {"volume_change_%": [-1.5, 0.0, 1.5], "pressure_GPa": [3.52, 0.0, -3.31], "band_gap_eV": [9.822, 9.65, 9.482], "charge_+1": {"change_in_formation_energy_meV": [0, 0, -9], "the_same_at_the_conduction_band_meV": [172, 0, -177], "mean_distance_from_F_to_its_3_nearest_Be_Å": [1.751, 1.758, 1.765], "mean_distance_from_an_empty_site_of_O_to_its_neighbours_Å": [1.575, 1.591, 1.607]}, "charge_0": {"change_in_formation_energy_meV": [32, 0, -40], "mean_distance_from_F_to_its_3_nearest_Be_Å": [1.682, 1.692, 1.702], "mean_distance_from_an_empty_site_of_O_to_its_neighbours_Å": [1.494, 1.508, 1.523]}, "charge_-1": {"change_in_formation_energy_meV": [90, 0, -98], "mean_distance_from_F_to_its_3_nearest_Be_Å": [1.652, 1.662, 1.673], "mean_distance_from_an_empty_site_of_O_to_its_neighbours_Å": [1.433, 1.446, 1.459]}, "(+1/0)_between_different_centres_above_the_valence_band_eV": [7.151, 7.119, 7.088], "(0/-1)_between_different_centres_above_the_valence_band_eV": [7.434, 7.377, 7.319]}, "biaxial_strain_on_(0 0 1)": {"strain_%": [-2.0, -1.0, 0.0, 1.0, 2.0], "stress_GPa": [-12.24, -5.85, 0.0, 5.35, 10.21], "volume_change_per_unit_strain": 1.64, "band_gap_eV": [9.956, 9.838, 9.65, 9.426, 9.205], "rise_of_the_valence_top_beyond_its_mean_slope_meV": [127, 33, 0, -5, -15], "charge_+1": {"change_in_formation_energy_meV": [-50, -44, 0, 51, 74], "the_same_at_the_conduction_band_meV": [256, 144, 0, -173, -371], "mean_distance_from_F_to_its_3_nearest_Be_Å": [1.713, 1.735, 1.758, 1.785, 1.818], "mean_distance_from_an_empty_site_of_O_to_its_neighbours_Å": [1.555, 1.573, 1.591, 1.609, 1.628]}, "charge_0": {"change_in_formation_energy_meV": [94, 57, 0, -75, -166], "mean_distance_from_F_to_its_3_nearest_Be_Å": [1.677, 1.684, 1.692, 1.7, 1.708], "mean_distance_from_an_empty_site_of_O_to_its_neighbours_Å": [1.485, 1.496, 1.508, 1.521, 1.533]}, "charge_-1": {"change_in_formation_energy_meV": [-278, -94, 0, 32, 26], "mean_distance_from_F_to_its_3_nearest_Be_Å": [1.625, 1.643, 1.662, 1.686, 1.726], "mean_distance_from_an_empty_site_of_O_to_its_neighbours_Å": [1.418, 1.432, 1.446, 1.461, 1.477]}, "(+1/0)_between_different_centres_above_the_valence_band_eV": [7.262, 7.22, 7.119, 6.993, 6.878], "(0/-1)_between_different_centres_above_the_valence_band_eV": [7.005, 7.226, 7.377, 7.484, 7.57], "notes": ["At -2%, the two levels of the charge 0 are in reverse order, so these forms give it no stable range there, though another of its centres might."]}, "uniaxial_stress_along_[1 0 0]_unless_another_is_named": {"strain_%": [-1.0, 0.0, 1.0], "stress_GPa": [-4.33, 0.0, 4.08], "volume_change_per_unit_strain": 0.62, "band_gap_eV": [9.714, 9.65, 9.565], "rise_of_the_valence_top_beyond_its_mean_slope_meV": [18, 0, -1], "charge_+1": {"direction": ["[1 0 0]", null, "[0 1 0]"], "change_in_formation_energy_meV": [-14, 0, 13], "the_same_at_the_conduction_band_meV": [50, 0, -72], "mean_distance_from_F_to_its_3_nearest_Be_Å": [1.749, 1.758, 1.766], "mean_distance_from_an_empty_site_of_O_to_its_neighbours_Å": [1.584, 1.591, 1.598]}, "charge_0": {"direction": ["[0 1 0]", null, "[1 1 0]"], "change_in_formation_energy_meV": [-43, 0, -73], "mean_distance_from_F_to_its_3_nearest_Be_Å": [1.685, 1.692, 1.693], "mean_distance_from_an_empty_site_of_O_to_its_neighbours_Å": [1.503, 1.508, 1.515]}, "charge_-1": {"direction": ["[0 1 0]", null, "[1 0 0]"], "change_in_formation_energy_meV": [-41, 0, 11], "mean_distance_from_F_to_its_3_nearest_Be_Å": [1.656, 1.662, 1.672], "mean_distance_from_an_empty_site_of_O_to_its_neighbours_Å": [1.438, 1.446, 1.45]}, "(+1/0)_between_different_centres_above_the_valence_band_eV": [7.09, 7.119, 7.033], "(0/-1)_between_different_centres_above_the_valence_band_eV": [7.379, 7.377, 7.461]}}, "run_times": ["HSE06 relaxation and search for lower states of the perfect supercell, in the DFT code (300 atoms): 28 s on one H200.", "HSE06 relaxation and search for lower states, in the DFT code, 3 runs (299 atoms): 25 to 28 s each on one H100.", "HSE06 relaxations and searches for lower states under strain of the perfect supercell, in the DFT code, 5 runs (300 atoms): 34 to 61 s each on one H200.", "HSE06 relaxations and searches for lower states under strain, in the DFT code, 3 runs (299 atoms): 131 to 166 s each on one H100.", "DD-r²SCAN relaxation and search for lower states of the perfect supercell, in the DFT code (300 atoms): 45 s on one H200.", "DD-r²SCAN relaxation and search for lower states, in the DFT code, 3 runs (299 atoms): 35 to 44 s each on one H100.", "r²SCAN relaxation and search for lower states of the perfect supercell, in the DFT code (300 atoms): 181 s on 8 vCPUs (AMD EPYC).", "r²SCAN relaxation and search for lower states, in the DFT code, 3 runs (299 atoms): 125 to 257 s each on 8 vCPUs (Intel Xeon)."]}